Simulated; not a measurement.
{"reaction": "Sb(N(CH3)2)3 + O → Sb(CH3NCH2)(N(CH3)2)2 + OH", "what": "Abstraction in the gas: O takes H from C.", "about": "One reaction of two uncharged molecules in the gas. The first is a precursor for atomic layer or chemical vapour deposition, a fragment of one or the product of its earlier exchanges, and the other a co-reactant, etchant, by-product or radical that it may meet. Such reactions run where doses overlap, and are only analogues of those on a surface. The reaction was listed by rule, so the same pair may react faster in another way, and its molecules may never have been made. Each is taken as a monomer, though some, such as BH3 and many of Al's, dimerise. Formulas show which atoms are joined, and no multiple bonds.", "method": {"program": "PySCF 2.15.1, in Gaussian basis sets with density fitting. Elements beyond Kr have scalar-relativistic core potentials, and lighter ones no relativity.", "search": "The learned potential OrbMol-v2 searched each molecule's shapes, conformers and spins. It sought the path from random guesses with the bonds half made, and by drawing the free molecules together, and followed each saddle down on both sides. Isomers of one complex are taken to interconvert freely.", "structures": "The lowest few forms of each molecule and the lowest path's saddles were relaxed in ωB97X-D3(BJ), in def2-TZVP with def2-SVP on C and H. So were that path's intermediates, and the reactants' complex and the deepest one where the potential binds them by over 34 kJ/mol, in one whole spin. That functional also gave the harmonic vibrations (by finite differences), the dipoles, the Mayer bond orders and the Hirshfeld charges, whose free atoms are spherical, spin-restricted Hartree–Fock ones.", "energies": "Single points on those structures in def2-TZVPD, with no counterpoise correction. ωB97M-V is the main method, and each molecule has the spin that is lowest in it. Open shells are unrestricted, and so is a singlet saddle, pair's complex or molecule with a partly filled d shell, where ωB97X-D3(BJ) finds that lower. Those states were tested for stability only in that functional, from which the others start. The d⁰ molecules of Cr, Ru and Os were tested too, unless a doubt says otherwise, but are taken as open shells only where all four functionals prefer that by 8 kJ/mol or more, since exact exchange favours it. Other singlet molecules are restricted and untested. r²SCAN has no exact exchange, and usually puts barriers too low. Spin–orbit coupling is left out, but for the levels of free O, OH and halogen atoms, which are from separate first-order PBE0 runs in our DFT code.", "thermal_terms": "Ideal gases at 1 bar, of rigid rotors with unscaled harmonic vibrations, each in one conformer. The entropy of modes under about 100 cm⁻¹ is damped by Grimme's formula. All the methods share these terms.", "rates": "Transition-state theory from the free reactants over each saddle, with Eckart's tunnelling. That is in series with their meeting, as hard spheres 5 Å across, and with the products' parting, by detailed balance with such a meeting (or for a single product, with its falling apart at kT/h). They're forward rates, in the limit of high pressure, with any complex in a steady state. An error of 10 kJ/mol changes one eightfold at 300 °C. The shared entropies' error can be tenfold too, and isn't in the spread."}, "known_errors": ["Against measurements on small molecules, ωB97M-V missed three of our five marks. Its reaction enthalpies are off by 7 kJ/mol on average (8%) in 27 cases with no transition metal, which passed, and by 20 (24%) in 14 with one, which missed. Its 16 rates of abstraction are off threefold on average, which passed. Its 12 other rates are off twentyfold, and their changes between like cases by 106%, which missed. The worst are its only two of transition metals: Ti(NMe2)4 with NH3 is ten million times too slow, for no known reason, and Fe(CO)4 with H2, which changes spin, 20,000 times too fast. Its 20 activation energies are off by 7 kJ/mol (42%), which missed. In that order CCSD(T), which lacks that Ti case, is off by 6%, 16%, elevenfold, eightfold and 21%. Four more cases have no calculated rate. Nearly all the rates are of silanes and germanes, and none is of Mo, W, Ru, Rh or Ir, nor of an exchange between centres, a silylation, an addition to an oxo or a transfer of O.", "In 47 random cases with a rate, most of them small, a separate search from other random starts gave one over ten times higher in 1 (2%), by 300,000 times, and over ten times lower in 2.", "DFT refines only the potential's lowest saddle for a stage, unless that fails. "], "molecules": {"Sb(N(CH3)2)3": {"spin": "singlet", "reacting_bonds": ["C–H 1.11 Å, order 0.95"], "charges_e": ["Sb +0.45", "C -0.08"], "dipole_D": 0.31, "symmetry_number": 1}, "O": {"spin": "triplet", "dipole_D": 0.0, "symmetry_number": 1}, "Sb(CH3NCH2)(N(CH3)2)2": {"spin": "doublet", "charges_e": ["Sb +0.47"], "dipole_D": 1.38, "symmetry_number": 1}, "OH": {"spin": "doublet", "reacting_bonds": ["O–H 0.98 Å, order 0.99"], "charges_e": ["O -0.17"], "dipole_D": 1.75, "symmetry_number": 1}}, "reaction_enthalpy_at_298_K_kJ_mol": {"ωB97M-V": -55.2, "PW6B95-D3(BJ)": -57.4, "PBE0-D3(BJ)": -60.4, "r²SCAN-D4": -76.5, "range": "21.3 kJ/mol, 34% of their mean size", "signs": "agree"}, "of_which_zero_point_kJ_mol": -14.6, "reaction_entropy_at_298_K_J_mol_K": 37.5, "ωB97M-V_reaction_free_energy_at_1_bar_kJ_mol": {"100 °C": -69.3, "200 °C": -73.3, "300 °C": -77.6, "400 °C": -81.9}, "paths": [{"whole_spin": "triplet", "tries": 336, "path": "The lowest found. A lower one may exist.", "stages": [{"saddle_between": "the reactants' complex and the products' complex, by descents on the potential, whose saddle is like this one", "imaginary_mode_cm-1": "1072i", "enthalpy_over_the_free_reactants_at_298_K_kJ_mol": {"ωB97M-V": -115.4, "PW6B95-D3(BJ)": -136.3, "PBE0-D3(BJ)": -140.1, "r²SCAN-D4": -189.2, "range": "73.8 kJ/mol, 51% of their mean size", "signs": "agree"}, "of_which_zero_point_kJ_mol": -15.8, "entropy_at_298_K_J_mol_K": -107.3, "parting": ["C–H 1.26 Å, order 0.67"], "forming": ["O–H 1.44 Å, order 0.26"], "other_bonds_between_the_two": ["Sb–O 1.87 Å, order 1.30"], "charge_on_the_first_reactants_atoms_e": 0.46, "spin_on_them": 1.93, "structure_Å": "Sb 0.00 0.00 0.00; C 2.96 -1.39 0.95; H 3.16 -0.40 0.52; H 3.35 -2.19 0.28; H 3.48 -1.50 1.92; N 1.55 -1.53 1.14; C 1.10 -2.84 1.50; H 1.58 -3.18 2.44; H 0.01 -2.85 1.64; H 1.37 -3.57 0.71; C -0.88 -2.52 -1.43; H -1.75 -2.26 -0.79; H -0.52 -3.52 -1.10; H -1.25 -2.63 -2.46; N 0.14 -1.51 -1.33; C 1.33 -1.76 -2.10; H 2.04 -0.93 -1.94; H 1.11 -1.82 -3.18; H 1.82 -2.71 -1.81; C -1.73 2.52 -1.18; H -2.48 2.17 -0.45; H -2.25 3.00 -2.03; H -1.11 3.30 -0.69; N -0.92 1.42 -1.62; C 0.12 1.70 -2.50; H 1.05 1.56 -1.66; H 0.08 2.68 -3.01; H 0.35 0.86 -3.18; O 1.55 0.94 -0.46"}], "lowest_complexes_found": [{"what": "the products' complex", "enthalpy_over_the_free_reactants_at_298_K_kJ_mol": {"ωB97M-V": -215.4, "PW6B95-D3(BJ)": -219.9, "PBE0-D3(BJ)": -219.8, "r²SCAN-D4": -251.2, "range": "35.8 kJ/mol, 16% of their mean size", "signs": "agree"}, "entropy_at_298_K_J_mol_K": -84.9, "parting": ["C–H 2.49 Å, order 0.06"], "forming": ["O–H 0.97 Å, order 0.93"], "other_bonds_between_the_two": ["Sb–O 1.97 Å, order 0.96"], "charge_on_the_first_reactants_atoms_e": 0.36, "spin_on_them": 1.98}, {"what": "the reactants' complex", "enthalpy_over_the_free_reactants_at_298_K_kJ_mol": {"ωB97M-V": -142.0, "PW6B95-D3(BJ)": -162.2, "PBE0-D3(BJ)": -158.8, "r²SCAN-D4": -211.2, "range": "69.2 kJ/mol, 41% of their mean size", "signs": "agree"}, "entropy_at_298_K_J_mol_K": -87.7, "parting": ["C–H 1.10 Å, order 0.94"], "forming": ["O–H 2.26 Å, order 0.04"], "other_bonds_between_the_two": ["Sb–O 1.83 Å, order 1.51"], "charge_on_the_first_reactants_atoms_e": 0.54, "spin_on_them": 1.93}]}], "rates": {"°C": [100, 200, 300, 400], "log10_rate_constant_cm3_per_molecule_and_s": {"ωB97M-V": [-9.2, -9.2, -9.2, -9.1], "PW6B95-D3(BJ)": [-9.2, -9.2, -9.2, -9.1], "PBE0-D3(BJ)": [-9.2, -9.2, -9.2, -9.1], "r²SCAN-D4": [-9.2, -9.2, -9.2, -9.1], "range": [0.0, 0.0, 0.0, 0.0]}, "ωB97M-V_log10_chance_per_collision": [0.0, 0.0, 0.0, 0.0], "ωB97M-V_limited_at_300_°C_by": "the reactants' meeting, so this is only a ceiling, and the need to line up can make the real rate far lower", "ωB97M-V_tunnelling_factor_at_the_highest_saddle": [1.0, 1.0, 1.0, 1.0]}, "doubts": ["Some of these results are doubtful; see the notes after them."], "notes_on_the_results": {"doubts": ["Its highest saddle lies below the free reactants in electronic energy, where transition-state theory overstates the rate. No barrier was sought on the way into the complex before it.", "At 100 °C and 1 bar a complex's free energy in ωB97M-V is 114 kJ/mol under both the free reactants' and the products'. So once collisions have cooled it the pair can be held there, and the products may come far more slowly than this rate, which counts only free reactants."]}, "run_times": ["search over shapes, conformers and spins, with the learned potential OrbMol-v2, 2 runs (27 to 28 atoms): 130 to 161 s each on 16 vCPUs (AMD EPYC).", "ωB97X-D3(BJ) relaxations and vibrations, and single points in four functionals, in PySCF, 2 runs (27 to 28 atoms): 1,837 to 3,752 s each on 16 vCPUs (AMD EPYC).", "ωB97X-D3(BJ) relaxations and vibrations, and single points in four functionals, in PySCF, 2 runs (1 to 2 atoms): 5 to 7 s each on 4 vCPUs (AMD EPYC).", "search over shapes, conformers and spins, with the learned potential OrbMol-v2 (2 atoms): 9 s on 4 vCPUs (Intel Xeon).", "search for a reaction's path, with the learned potential OrbMol-v2, 2 runs (29 atoms): 1,277 to 2,832 s each on 16 vCPUs (AMD EPYC, Intel Xeon).", "ωB97X-D3(BJ) saddle search and vibrations, and single points in four functionals, in PySCF (29 atoms): 4,010 s on 16 vCPUs (AMD EPYC).", "ωB97X-D3(BJ) relaxation of a complex, its vibrations, and single points in four functionals, in PySCF, 2 runs (29 atoms): 3,551 to 4,816 s each on 16 vCPUs (AMD EPYC)."]}